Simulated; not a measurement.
{"property": "how strain changes a point defect's energies", "host": "silicon", "formula": "Si", "defect": "an interstitial Nb", "symbol": "Nb_i", "method": "Plane-wave PAW DFT, in a supercell of 256 sites with one k-point away from Γ, Gaussian smearing of 0.01 eV and no symmetry, at 0 K and without vibrations, dispersion or spin–orbit coupling. Each charge starts from its own lowest site, structure and spin, which a search of many sites, rebonded shapes and random moves had found in r²SCAN and HSE06, without strain. Other low shapes or spins were tried again here, and any that came lower was taken. HSE06 relaxed the atoms to 0.005 eV/Å without strain, and to 0.01 at each strain of the series. DD-r²SCAN and r²SCAN each moved the atoms again, without strain. Each method has its own lattice and elastic constants, and its cutoff's middle is 390 eV in HSE06, 450 eV in DD-r²SCAN and 450 eV in r²SCAN. DD-r²SCAN is a dielectric-dependent global hybrid on r²SCAN, whose 8.5% of exact exchange is the inverse of r²SCAN's optical permittivity. G₀W₀ gives only the slope of the host's gap, on r²SCAN's orbitals and lattice and among 6×6×6 k-points, and warned that its gap or screening isn't converged. Each relaxed cell was searched for lower electronic states, with an open shell's net spin held. A strained one starts from the unstrained structure and magnetic order, so another form may come lower under strain. Dipoles come from the stress less the perfect supercell's, averaged over the defect's own symmetry. Charged formation energies have Kumagai and Oba's correction, with r²SCAN's static permittivity and its slope in the strain. Their dipoles take the band edge's own slope, in place of the program's estimated offset.", "known_error": "Against measurements, and as a share of their mean size, HSE06 missed the volumes of 12 dopants in Si, Ge, GaAs and diamond by 20% on average, the pressure shifts of 16 levels in Si, Ge, GaAs and InP by 19%, and the traceless dipoles of 6 defects in Si and diamond by 26%, with every clear sign right. Most of those levels' shifts are largely the band's own. No other host was checked, and so no oxide or nitride.", "definitions": "Strain and stress are positive in tension. The conventional cell's a lies along x and its b in the plane of x and y, and tensors are listed as xx, yy, zz, yz, xz and xy. The elastic dipole is minus the formation energy's slope in the strain, with the atoms' chemical potentials fixed. The relaxation volume is that energy's slope in the pressure, where 1 Å³ is 6.24 meV/GPa. It's the crystal's change of volume at a fixed number of sites. An atom's listed neighbours are only its nearest, and may leave out bonds that are over about a tenth longer. A charged defect's values depend on where its electrons go, and have the Fermi level tied to the valence band's top unless they name the conduction band. Where a strain splits either edge, dipoles and slopes take its mean, while the series takes the highest valence state and the lowest conduction one. Under biaxial strain the crystal is a film on the named plane with a free face, and under uniaxial stress a bar along the named direction with free sides, both by linear elasticity. Slopes are for the printed orientation under each equivalent plane or direction. The series takes at each sign the one that lowers the energy most, as if the defect could turn. Each charge is oriented and turned by itself, so the difference of two charges' printed slopes needn't be a level's.", "notes": ["At the charge +1: Another spin lay close in the search, so the spin is uncertain."], "host_crystal": {"space_group": "Fd-3m", "a_b_c_Å": {"HSE06": [5.439, 5.439, 5.439], "DD-r²SCAN": [5.438, 5.438, 5.438], "r²SCAN": [5.444, 5.444, 5.444]}, "volume_per_atom_Å3": {"HSE06": 20.11, "DD-r²SCAN": 20.1, "r²SCAN": 20.17}, "bulk_modulus_GPa": {"HSE06": 98, "DD-r²SCAN": 99, "r²SCAN": 97}, "elastic_constants_in_HSE06_GPa": {"C11": 169, "C12": 63, "C44": 81}, "band_gap_eV": {"HSE06": 1.14, "DD-r²SCAN": 1.13, "r²SCAN": 0.77}, "gap_under_pressure_meV_per_GPa": {"HSE06": -17.8, "DD-r²SCAN": -17.0, "r²SCAN": -17.7, "G₀W₀": -15.4}, "dipole_to_add_per_unit_charge_for_the_conduction_band_in_HSE06_eV": [-1.7, -1.7, -1.7, 0.0, 0.0, 0.0]}, "states": [{"charge": 2, "net_spin_μB": 3, "structure_in_HSE06": {"point_group_within_0.04_Å": "-43m", "in_words": "One Nb lies between the sites, with 4 Si at 2.50 Å and 6 Si at 2.79 Å. The largest moments, in μB, are 1.26 on Nb, 0.11 on Si, 0.11 on Si and 0.11 on Si.", "nearest_atoms_Å": ["Nb 0.00 0.00 0.00", "Si -1.44 1.44 -1.44", "Si -1.44 -1.44 1.44", "Si 1.44 1.44 1.44", "Si 1.44 -1.44 -1.44", "Si -2.79 0.00 0.00", "Si 0.00 2.79 0.00", "Si 0.00 0.00 2.79", "Si 0.00 0.00 -2.79", "Si 0.00 -2.79 0.00", "Si 2.79 0.00 0.00"]}, "Bader_charges_and_volumes_in_HSE06": "Nb +0.86 e and 15.8 Å³", "elastic_dipole_eV": {"HSE06": [7.4, 7.4, 7.4, 0.0, 0.0, 0.0], "DD-r²SCAN": [7.7, 7.7, 7.7, 0.0, 0.0, 0.0], "r²SCAN": [7.4, 7.4, 7.4, 0.0, 0.0, 0.0]}, "relaxation_volume_Å3": {"HSE06": 12.2, "DD-r²SCAN": 12.4, "r²SCAN": 12.2}, "relaxation_volume_with_the_Fermi_level_at_the_conduction_band_Å3": {"HSE06": 6.5, "DD-r²SCAN": 7.0, "r²SCAN": 6.6}, "slopes_of_the_formation_energy": {"meV_per_%_of_biaxial_strain": {"(0 0 1), (0 1 0), (1 0 0)": {"HSE06": -93, "DD-r²SCAN": -97, "r²SCAN": -94}}, "meV_per_%_of_strain_under_uniaxial_stress": {"[1 1 0], [1 -1 0], [1 0 -1], [0 1 1], [1 0 1], [0 1 -1]": {"HSE06": -44, "DD-r²SCAN": -45, "r²SCAN": -44}}}}, {"charge": 1, "net_spin_μB": 2, "structure_in_HSE06": {"point_group_within_0.04_Å": "3m", "in_words": "One Nb lies between the sites, with 4 Si at 2.44 to 2.50 Å and 6 Si at 2.75 to 2.81 Å. The largest moments, in μB, are 0.83 on Nb, 0.10 on Si, 0.10 on Si and 0.10 on Si.", "nearest_atoms_Å": ["Nb 0.00 0.00 0.00", "Si -1.41 -1.41 1.41", "Si -1.47 1.43 -1.43", "Si 1.43 1.43 1.47", "Si 1.43 -1.47 -1.43", "Si 0.01 2.75 -0.01", "Si 0.01 0.01 -2.75", "Si 2.75 0.01 -0.01", "Si -2.81 0.02 -0.02", "Si 0.02 0.02 2.81", "Si 0.02 -2.81 -0.02"]}, "Bader_charges_and_volumes_in_HSE06": "Nb +0.73 e and 16.1 Å³", "elastic_dipole_eV": {"HSE06": [5.9, 5.9, 5.9, 0.0, 0.0, 0.0], "DD-r²SCAN": [6.2, 6.2, 6.2, 0.0, 0.0, 0.0], "r²SCAN": [5.9, 5.9, 5.9, -0.1, -0.1, 0.1]}, "relaxation_volume_Å3": {"HSE06": 9.6, "DD-r²SCAN": 10.0, "r²SCAN": 9.8}, "relaxation_volume_with_the_Fermi_level_at_the_conduction_band_Å3": {"HSE06": 6.8, "DD-r²SCAN": 7.3, "r²SCAN": 7.0}, "slopes_of_the_formation_energy": {"meV_per_%_of_biaxial_strain": {"(0 0 1), (0 1 0), (1 0 0)": {"HSE06": -74, "DD-r²SCAN": -78, "r²SCAN": -75}}, "meV_per_%_of_strain_under_uniaxial_stress": {"[1 1 0], [1 -1 0], [1 0 -1], [0 1 1], [1 0 1], [0 1 -1]": {"HSE06": -35, "DD-r²SCAN": -37, "r²SCAN": -35}}}}, {"charge": 0, "net_spin_μB": 1, "structure_in_HSE06": {"point_group_within_0.04_Å": "3m", "in_words": "One Nb lies between the sites, with 4 Si at 2.45 to 2.52 Å and 6 Si at 2.74 to 2.80 Å. The largest moments, in μB, are 0.41 on Nb.", "nearest_atoms_Å": ["Nb 0.00 0.00 0.00", "Si 1.43 -1.38 1.43", "Si 1.43 1.43 -1.38", "Si -1.38 1.43 1.43", "Si -1.46 -1.46 -1.46", "Si -0.03 -2.74 -0.03", "Si -0.03 -0.03 -2.74", "Si -2.74 -0.03 -0.03", "Si 0.00 0.00 2.80", "Si 2.80 0.00 0.00", "Si 0.00 2.80 0.00"]}, "Bader_charges_and_volumes_in_HSE06": "Nb +0.63 e and 16.3 Å³", "elastic_dipole_eV": {"HSE06": [4.4, 4.4, 4.4, 0.5, 0.5, 0.5], "DD-r²SCAN": [4.7, 4.7, 4.7, 0.5, 0.5, 0.5], "r²SCAN": [4.5, 4.5, 4.5, 0.4, 0.4, 0.4]}, "relaxation_volume_Å3": {"HSE06": 7.1, "DD-r²SCAN": 7.6, "r²SCAN": 7.4}, "slopes_of_the_formation_energy": {"meV_per_%_of_biaxial_strain": {"(0 0 1), (0 1 0), (1 0 0)": {"HSE06": -55, "DD-r²SCAN": -59, "r²SCAN": -57}}, "meV_per_%_of_strain_under_uniaxial_stress": {"[1 1 0], [0 1 1], [1 0 1]": {"HSE06": -31, "DD-r²SCAN": -33, "r²SCAN": -31}, "[1 -1 0], [1 0 -1], [0 1 -1]": {"HSE06": -21, "DD-r²SCAN": -23, "r²SCAN": -22}}}}, {"charge": -1, "net_spin_μB": 0, "structure_in_HSE06": {"point_group_within_0.04_Å": "-43m", "in_words": "One Nb lies between the sites, with 4 Si at 2.45 Å and 6 Si at 2.77 Å.", "nearest_atoms_Å": ["Nb 0.00 0.00 0.00", "Si -1.42 -1.42 -1.42", "Si 1.42 -1.42 1.42", "Si 1.42 1.42 -1.42", "Si -1.42 1.42 1.42", "Si 0.00 0.00 2.77", "Si 0.00 -2.77 0.00", "Si 0.00 0.00 -2.77", "Si 2.77 0.00 0.00", "Si 0.00 2.77 0.00", "Si -2.77 0.00 0.00"]}, "Bader_charges_and_volumes_in_HSE06": "Nb +0.55 e and 16.5 Å³", "elastic_dipole_eV": {"HSE06": [2.8, 2.8, 2.8, 0.0, 0.0, 0.0], "DD-r²SCAN": [3.1, 3.1, 3.1, 0.0, 0.0, 0.0], "r²SCAN": [2.9, 2.9, 2.9, 0.0, 0.0, 0.0]}, "relaxation_volume_Å3": {"HSE06": 4.5, "DD-r²SCAN": 5.0, "r²SCAN": 4.8}, "relaxation_volume_with_the_Fermi_level_at_the_conduction_band_Å3": {"HSE06": 7.4, "DD-r²SCAN": 7.7, "r²SCAN": 7.6}, "slopes_of_the_formation_energy": {"meV_per_%_of_biaxial_strain": {"(0 0 1), (0 1 0), (1 0 0)": {"HSE06": -35, "DD-r²SCAN": -39, "r²SCAN": -37}}, "meV_per_%_of_strain_under_uniaxial_stress": {"[1 1 0], [1 -1 0], [1 0 -1], [0 1 1], [1 0 1], [0 1 -1]": {"HSE06": -16, "DD-r²SCAN": -18, "r²SCAN": -17}}}}], "levels": [{"transition": "(+2/+1)", "above_the_valence_band_eV": {"HSE06": 0.22, "DD-r²SCAN": 0.19, "r²SCAN": 0.0}, "growth_of_its_distance_from_the_valence_band_meV_per_GPa": {"HSE06": -16, "DD-r²SCAN": -15, "r²SCAN": -15}, "growth_of_its_distance_from_the_conduction_band_meV_per_GPa": {"HSE06": -2, "DD-r²SCAN": -2, "r²SCAN": -3}}, {"transition": "(+1/0)", "above_the_valence_band_eV": {"HSE06": 0.58, "DD-r²SCAN": 0.54, "r²SCAN": 0.32}, "growth_of_its_distance_from_the_valence_band_meV_per_GPa": {"HSE06": -16, "DD-r²SCAN": -15, "r²SCAN": -15}, "growth_of_its_distance_from_the_conduction_band_meV_per_GPa": {"HSE06": -2, "DD-r²SCAN": -2, "r²SCAN": -2}}, {"transition": "(0/-1)", "above_the_valence_band_eV": {"HSE06": 0.94, "DD-r²SCAN": 0.89, "r²SCAN": 0.64}, "growth_of_its_distance_from_the_valence_band_meV_per_GPa": {"HSE06": -16, "DD-r²SCAN": -16, "r²SCAN": -16}, "growth_of_its_distance_from_the_conduction_band_meV_per_GPa": {"HSE06": -1, "DD-r²SCAN": -1, "r²SCAN": -1}}], "agreement_of_the_methods": "Each of the defect's volumes and slopes has 3 methods. Of the 19 that aren't close to zero, they agree on every sign, and their range is a median 5% of the largest size. They agree on the order of the charges' volumes.", "series_in_HSE06": {"hydrostatic_pressure": {"volume_change_%": [-1.5, 0.0, 1.5], "pressure_GPa": [1.52, 0.0, -1.42], "band_gap_eV": [1.109, 1.136, 1.162], "charge_+2": {"change_in_formation_energy_meV": [114, 0, -108], "the_same_at_the_conduction_band_meV": [60, 0, -56], "mean_distance_from_Nb_to_its_10_nearest_Si_Å": [2.657, 2.669, 2.681]}, "charge_+1": {"change_in_formation_energy_meV": [91, 0, -86], "the_same_at_the_conduction_band_meV": [64, 0, -60], "mean_distance_from_Nb_to_its_4_nearest_Si_Å": [2.474, 2.482, 2.49]}, "charge_0": {"change_in_formation_energy_meV": [68, 0, -63], "mean_distance_from_Nb_to_its_7_nearest_Si_Å": [2.575, 2.585, 2.595]}, "charge_-1": {"change_in_formation_energy_meV": [43, 0, -40], "mean_distance_from_Nb_to_its_4_nearest_Si_Å": [2.447, 2.453, 2.46]}, "(+2/+1)_above_the_valence_band_eV": [0.194, 0.217, 0.24], "(+1/0)_above_the_valence_band_eV": [0.56, 0.584, 0.606], "(0/-1)_above_the_valence_band_eV": [0.92, 0.944, 0.968]}, "biaxial_strain_on_(0 0 1)_unless_another_is_named": {"strain_%": [-2.0, -1.0, 0.0, 1.0, 2.0], "stress_GPa": [-3.92, -1.9, 0.0, 1.8, 3.49], "volume_change_per_unit_strain": 1.26, "band_gap_eV": [0.89, 1.015, 1.136, 0.965, 0.799], "rise_of_the_valence_top_beyond_its_mean_slope_meV": [97, 46, 0, 86, 169], "what_spin–orbit_coupling_would_add_to_that_rise_meV": [0, 0, 0, -14, -16], "charge_+2": {"change_in_formation_energy_meV": [382, 186, 0, 79, 156], "the_same_at_the_conduction_band_meV": [-110, -56, 0, -263, -518], "mean_distance_from_Nb_to_its_10_nearest_Si_Å": [2.649, 2.659, 2.669, 2.679, 2.689]}, "charge_+1": {"change_in_formation_energy_meV": [230, 116, 0, 8, 8], "the_same_at_the_conduction_band_meV": [-17, -5, 0, -163, -329], "mean_distance_from_Nb_to_its_4_nearest_Si_Å": [2.47, 2.476, 2.482, 2.489, 2.496]}, "charge_0": {"change_in_formation_energy_meV": [97, 52, 0, -57, -118], "mean_distance_from_Nb_to_its_7_nearest_Si_Å": [2.573, 2.578, 2.585, 2.595, 2.606]}, "charge_-1": {"change_in_formation_energy_meV": [-22, -10, 0, -119, -233], "mean_distance_from_Nb_to_its_4_nearest_Si_Å": [2.442, 2.448, 2.453, 2.459, 2.465]}, "(+2/+1)_above_the_valence_band_eV": [0.065, 0.147, 0.217, 0.146, 0.069], "(+1/0)_above_the_valence_band_eV": [0.451, 0.52, 0.584, 0.518, 0.457], "(0/-1)_above_the_valence_band_eV": [0.826, 0.883, 0.944, 0.883, 0.829], "notes": ["At +2%, (0/-1) lies in the conduction band, so the charge -1 isn't stable in the gap there, though the supercell holds it."]}, "uniaxial_stress_along_[1 1 0]_unless_another_is_named": {"strain_%": [-1.0, 0.0, 1.0], "stress_GPa": [-1.76, 0.0, 1.7], "volume_change_per_unit_strain": 0.59, "band_gap_eV": [1.027, 1.136, 1.048], "rise_of_the_valence_top_beyond_its_mean_slope_meV": [74, 0, 40], "what_spin–orbit_coupling_would_add_to_that_rise_meV": [-13, 0, -5], "charge_+2": {"change_in_formation_energy_meV": [190, 0, 34], "the_same_at_the_conduction_band_meV": [-28, 0, -142], "mean_distance_from_Nb_to_its_10_nearest_Si_Å": [2.665, 2.669, 2.674]}, "charge_+1": {"change_in_formation_energy_meV": [106, 0, 2], "the_same_at_the_conduction_band_meV": [-3, 0, -86], "mean_distance_from_Nb_to_its_4_nearest_Si_Å": [2.48, 2.482, 2.485]}, "charge_0": {"direction": ["[1 -1 0]", null, "[1 1 0]"], "change_in_formation_energy_meV": [18, 0, -35], "mean_distance_from_Nb_to_its_7_nearest_Si_Å": [2.581, 2.585, 2.589]}, "charge_-1": {"change_in_formation_energy_meV": [-62, 0, -60], "mean_distance_from_Nb_to_its_4_nearest_Si_Å": [2.451, 2.453, 2.456]}, "(+2/+1)_above_the_valence_band_eV": [0.133, 0.217, 0.185], "(+1/0)_above_the_valence_band_eV": [0.496, 0.584, 0.547], "(0/-1)_above_the_valence_band_eV": [0.864, 0.944, 0.919]}}, "run_times": ["HSE06 relaxation and search for lower states of the perfect supercell, in the DFT code (256 atoms): 30 s on one H200.", "HSE06 relaxation and search for lower states, in the DFT code, 4 runs (257 atoms): 37 to 59 s each on one H200.", "HSE06 relaxations and searches for lower states under strain of the perfect supercell, in the DFT code, 2 runs (256 atoms): 59 to 105 s each on one H100.", "HSE06 relaxations and searches for lower states under strain of the perfect supercell, in the DFT code, 2 runs (256 atoms): 61 to 65 s each on one H200.", "HSE06 relaxations and searches for lower states under strain, in the DFT code, 4 runs (257 atoms): 258 to 371 s each on one H200.", "r²SCAN relaxation and search for lower states of the perfect supercell, in the DFT code (256 atoms): 158 s on 16 vCPUs (AMD EPYC).", "r²SCAN relaxation, in the DFT code, 2 runs (257 atoms): 367 to 374 s each on 8 vCPUs (Intel Xeon).", "HSE06 relaxation, in the DFT code, 2 runs (257 atoms): 15 to 23 s each on one H200.", "DD-r²SCAN relaxation and search for lower states of the perfect supercell, in the DFT code (256 atoms): 47 s on one H200.", "DD-r²SCAN relaxation and search for lower states, in the DFT code, 4 runs (257 atoms): 52 to 69 s each on one H200.", "r²SCAN relaxation and search for lower states, in the DFT code, 4 runs (257 atoms): 264 to 695 s each on 16 vCPUs (AMD EPYC, Intel Xeon)."]}